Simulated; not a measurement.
{"series": "Paramagnetic pairs with Ga on a site of Al in α-Al₂O₃, at the charge -1", "what_changes": "its partner (a small v is a vacancy)", "about": "These values are gathered from the members' own records, and the series may have further members that aren't given here. A pair of members is compared in the methods that have both. The methods disagree on it if two put it in opposite orders, each by more than any stated margin, and it's otherwise too close to tell if one is within that margin. Signs are counted likewise. A percentage is null where the mean size is within the margin. Agreement between methods doesn't show that they're right.", "quantities": [{"quantity": "the principal hyperfine coupling of ²⁷Al, for the shell and along the axis where it's largest in HSE06, in MHz", "methods_and_checks": ["These are calculated by DFT in VASP, in HSE06, a dielectric-dependent PBE0, r²SCAN and PBEsol, all at HSE06's static structure, with no spin–orbit coupling. Even in the hybrids, a small isotropic part can be off by tens of per cent or more for that reason, as each record's tests on radicals show. Each cell has one k-point. For the same spin density a coupling goes as 1/S. Against measured couplings, HSE06's median error in size was 7% for nuclei other than transition-metal guests' own, which passed our check, and 39% for those, which missed it: d³ and d⁵ ions were too small, and the d⁷ and d⁸ ions of Co, Ni and Cu too large."], "members": [{"member": "C_O, S = 1/2", "HSE06": 95.7, "DD-PBE0": 96.3, "r²SCAN": 90.4, "PBEsol": 95.5}, {"member": "Ga_Al, S = 1/2", "note": "never the lowest charge", "HSE06": 14.5, "DD-PBE0": 13.0, "r²SCAN": 15.8, "PBEsol": 21.1}, {"member": "La_Al, S = 1/2", "note": "never the lowest charge", "HSE06": 8.11, "DD-PBE0": 7.07, "r²SCAN": 8.53, "PBEsol": 13.1}, {"member": "O_i, S = 1/2", "note": "never the lowest charge", "HSE06": -32.8, "DD-PBE0": -35.7, "r²SCAN": -28.0, "PBEsol": -23.9}, {"member": "Y_Al, S = 1/2", "note": "never the lowest charge", "HSE06": 28.0, "DD-PBE0": 26.9, "r²SCAN": 28.6, "PBEsol": 32.4}, {"member": "v_Al, S = 1", "note": "another state is close", "HSE06": -13.3, "DD-PBE0": -13.5, "r²SCAN": -12.2, "PBEsol": -10.0}, {"member": "v_O, S = 1/2", "HSE06": 657.0, "DD-PBE0": 655.0, "r²SCAN": 678.0, "PBEsol": 655.0}], "agreement": {"margin": 1.0, "all methods": {"on_each_member's_sign": {"agree": 7, "disagree": 0}, "on_each_pair's_order": {"agree": 21, "disagree": 0}}, "DD-PBE0 against HSE06": {"on_each_member's_sign": {"agree": 7, "disagree": 0}, "on_each_pair's_order": {"agree": 21, "disagree": 0}, "mean_difference": -1.16, "mean_absolute_difference_as_percent_of_the_mean_size": 1.1, "mean_absolute_difference_in_changes_between_members_as_percent_of_their_mean_size": 0.6}, "r²SCAN against HSE06": {"on_each_member's_sign": {"agree": 7, "disagree": 0}, "on_each_pair's_order": {"agree": 21, "disagree": 0}, "mean_difference": 3.42, "mean_absolute_difference_as_percent_of_the_mean_size": 4.1, "mean_absolute_difference_in_changes_between_members_as_percent_of_their_mean_size": 3.8}, "PBEsol against HSE06": {"on_each_member's_sign": {"agree": 7, "disagree": 0}, "on_each_pair's_order": {"agree": 21, "disagree": 0}, "mean_difference": 3.71, "mean_absolute_difference_as_percent_of_the_mean_size": 3.6, "mean_absolute_difference_in_changes_between_members_as_percent_of_their_mean_size": 2.1}}}, {"quantity": "the principal hyperfine coupling of ¹⁷O, for the shell and along the axis where it's largest in HSE06, in MHz", "methods_and_checks": ["These are calculated by DFT in VASP, in HSE06, a dielectric-dependent PBE0, r²SCAN and PBEsol, all at HSE06's static structure, with no spin–orbit coupling. Even in the hybrids, a small isotropic part can be off by tens of per cent or more for that reason, as each record's tests on radicals show. Each cell has one k-point. For the same spin density a coupling goes as 1/S. Against measured couplings, HSE06's median error in size was 7% for nuclei other than transition-metal guests' own, which passed our check, and 39% for those, which missed it: d³ and d⁵ ions were too small, and the d⁷ and d⁸ ions of Co, Ni and Cu too large."], "members": [{"member": "C_O, S = 1/2", "HSE06": -42.5, "DD-PBE0": -42.9, "r²SCAN": -45.4, "PBEsol": -41.5}, {"member": "Ga_Al, S = 1/2", "note": "never the lowest charge", "HSE06": -218.0, "DD-PBE0": -222.0, "r²SCAN": -217.0, "PBEsol": -199.0}, {"member": "La_Al, S = 1/2", "note": "never the lowest charge", "HSE06": -215.0, "DD-PBE0": -220.0, "r²SCAN": -214.0, "PBEsol": -194.0}, {"member": "O_i, S = 1/2", "note": "never the lowest charge", "HSE06": -232.0, "DD-PBE0": -240.0, "r²SCAN": -255.0, "PBEsol": -201.0}, {"member": "Y_Al, S = 1/2", "note": "never the lowest charge", "HSE06": -210.0, "DD-PBE0": -216.0, "r²SCAN": -212.0, "PBEsol": -191.0}, {"member": "v_Al, S = 1", "note": "another state is close", "HSE06": -151.0, "DD-PBE0": -160.0, "r²SCAN": -156.0, "PBEsol": -97.4}, {"member": "v_O, S = 1/2", "HSE06": -122.0, "DD-PBE0": -124.0, "r²SCAN": -127.0, "PBEsol": -116.0}], "agreement": {"margin": 1.0, "all methods": {"on_each_member's_sign": {"agree": 7, "disagree": 0}, "on_each_pair's_order": {"agree": 20, "disagree": 1}}, "DD-PBE0 against HSE06": {"on_each_member's_sign": {"agree": 7, "disagree": 0}, "on_each_pair's_order": {"agree": 21, "disagree": 0}, "mean_difference": -4.91, "mean_absolute_difference_as_percent_of_the_mean_size": 2.9, "mean_absolute_difference_in_changes_between_members_as_percent_of_their_mean_size": 4.8}, "r²SCAN against HSE06": {"on_each_member's_sign": {"agree": 7, "disagree": 0}, "on_each_pair's_order": {"agree": 21, "disagree": 0}, "mean_difference": -5.13, "mean_absolute_difference_as_percent_of_the_mean_size": 3.4, "mean_absolute_difference_in_changes_between_members_as_percent_of_their_mean_size": 10.6}, "PBEsol against HSE06": {"on_each_member's_sign": {"agree": 7, "disagree": 0}, "on_each_pair's_order": {"agree": 20, "disagree": 1}, "mean_difference": 21.5, "mean_absolute_difference_as_percent_of_the_mean_size": 12.7, "mean_absolute_difference_in_changes_between_members_as_percent_of_their_mean_size": 25.4}}}]}